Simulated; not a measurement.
{"formula": "GeP", "space_group": "Cmc2_1", "property": "orbital make-up of the electronic states", "method": {"name": "r²SCAN+rVV10, with Löwdin's projections of the states", "program": "our DFT code", "known_error": "In our tests on 61 crystals, our DFT code and VASP agreed within 0.05 eV on a centre and 1 point on a share nine times in ten, but another choice of orbitals often changes a share by 10 to 60% of itself, and typically moves a centre by 0.1 eV, or by 0.3 for an early metal's d and 0.7 for a metal's p."}, "notes": ["Our DFT code projects the states on free atoms' orbitals, made orthogonal by Löwdin's method, and our own script averages over energy, so counts and shares are approximate.", "A shell's centre is the mean energy of the middle 80% of its filled states, over all its element's atoms, and its marks are the means around their 10% and 90% points. Its count includes its share of the bonds, so a formally empty shell has one too.", "Energies are from the valence-band top, and states are counted down to −17 eV. A shell may have gaps between its marks, so its centre is a mean and needn't be a level. Weight in a distant band can pull a mark far out, and the centre too.", "The shares of the highest filled and the lowest empty state are means over any states that are degenerate with them. Those within 0.3 eV can differ, since a flatter band nearby can outweigh that state.", "The rest of the states lies in shells that aren't named, such as most elements' outer s, or in no orbital, as between the atoms."], "caution": "The crystal's structure or ground state is in some doubt; see the notes after the results.", "structure": {"cell": {"a": 3.617, "b": 21.302, "c": 13.703}, "sites": [["Ge", "4a", 0, 0.0598, 0], ["Ge", "4a", 0, 0.1712, 0.043], ["Ge", "4a", 0, 0.2016, 0.6181], ["Ge", "4a", 0, 0.2044, 0.4392], ["Ge", "4a", 0, 0.4325, 0.9241], ["Ge", "4a", 0, 0.4353, 0.1033], ["P", "4a", 0, 0.0002, 0.6464], ["P", "4a", 0, 0.1138, 0.3431], ["P", "4a", 0, 0.2311, 0.8967], ["P", "4a", 0, 0.3094, 0.6483], ["P", "4a", 0, 0.3447, 0.1993], ["P", "4a", 0, 0.4597, 0.3945]], "relaxed_in": "r²SCAN+rVV10", "starting_structure": "a guess, made by putting other elements into another crystal's structure, and relaxing or resizing it with learned potentials"}, "values": {"filled_shells": {"Ge 4s": {"electrons_per_atom": 1.3, "centre_eV": -9.49, "lower_mark_eV": -13.3, "upper_mark_eV": -4.8}, "Ge 4p": {"electrons_per_atom": 2.5, "centre_eV": null, "lower_mark_eV": null, "upper_mark_eV": -1.6}, "P 3p": {"electrons_per_atom": 3.5, "centre_eV": -3.29, "lower_mark_eV": -7.9, "upper_mark_eV": -1.2}}, "shares_within_0.3_eV_of_the_valence_band_top_percent": {"P 3p": 59, "Ge 4p": 25, "Ge 4s": 4, "the rest": 12}, "shares_within_0.3_eV_of_the_conduction_band_bottom_percent": {"P 3p": 37, "Ge 4s": 31, "Ge 4p": 17, "the rest": 14}, "shares_of_the_highest_filled_state_percent": {"P 3p": 57, "Ge 4p": 27, "Ge 4s": 4, "the rest": 12}, "shares_of_the_lowest_empty_state_percent": {"P 3p": 35, "Ge 4s": 33, "Ge 4p": 18, "the rest": 15}}, "ground_state": {"method": "r²SCAN+rVV10", "program": "our DFT code", "energy_above_hull_meV_per_atom": 0, "magnetic_order": "none"}, "notes_on_the_results": {"notes": ["Part of Ge 4p lies far down, among the s bands, which pull its lower mark down to −11.5 eV, and can pull its centre too, which comes out at −4.81 eV, so neither is given as a value.", "The remaining notes are on the crystal's structure and ground state.", "At its size, the gap in r²SCAN+rVV10 is typically 20 to 40% too narrow, by our tests, and can be under half the real one."]}, "run_times": {"this_property": ["Our DFT code, r²SCAN+rVV10 single point with density of states (24 atoms, 147 k-points, 1,024-point k-mesh for the density of states): 5.3 min on 16 vCPUs (Intel Xeon)."]}}